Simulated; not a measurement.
{"series": "Competing phases: perovskite SrMO₃ with 4 Hf for M in 8 formula units, with its cations in a quasi-random order, stress-free", "what_changes": "M", "about": "These values are gathered from the members' own records, and the series may have further members that aren't given here. A pair of members is compared in the methods that have both. The methods disagree on it if two put it in opposite orders, each by more than any stated margin, and it's otherwise too close to tell if one is within that margin. Signs are counted likewise. A percentage is null where the mean size is within the margin. Agreement between methods doesn't show that they're right.", "quantities": [{"quantity": "its energy over the compounds into which it could split, in meV per formula unit", "methods_and_checks": ["DFT in VASP at 0 K, in small ordered cells, from structures that the learned potential PET-MAD proposed. Each functional has its own relaxations, but for HSE06, which is on the r²SCAN+rVV10 structures. For such cells it has no check against measurements. A doped cell is one arrangement in one shape of cell, either of which can decide the sign of a change."], "members": [{"member": "Ti", "note": "As the cell repeats, its added Hf atoms form an endless network of sites under 4 Å apart.", "r²SCAN+rVV10": 78.5, "PBEsol": 79.1, "LDA": 89.2, "HSE06": 78.9}, {"member": "Zr", "note": "As the cell repeats, its added Hf atoms form an endless network of sites under 4 Å apart.", "r²SCAN+rVV10": 1.9, "PBEsol": 0.8, "LDA": 0.9, "HSE06": -0.1}], "agreement": {"margin": 1.5, "all methods": {"on_each_member's_sign": {"agree": 1, "disagree": 0, "too_close_to_tell": 1}, "on_each_pair's_order": {"agree": 1, "disagree": 0}}, "PBEsol against r²SCAN+rVV10": {"on_each_member's_sign": {"agree": 1, "disagree": 0, "too_close_to_tell": 1}, "on_each_pair's_order": {"agree": 1, "disagree": 0}, "mean_difference": -0.25, "mean_absolute_difference_as_percent_of_the_mean_size": 2.1, "mean_absolute_difference_in_changes_between_members_as_percent_of_their_mean_size": 2.2}, "LDA against r²SCAN+rVV10": {"on_each_member's_sign": {"agree": 1, "disagree": 0, "too_close_to_tell": 1}, "on_each_pair's_order": {"agree": 1, "disagree": 0}, "mean_difference": 4.85, "mean_absolute_difference_as_percent_of_the_mean_size": 14.6, "mean_absolute_difference_in_changes_between_members_as_percent_of_their_mean_size": 15.3}, "HSE06 against r²SCAN+rVV10": {"on_each_member's_sign": {"agree": 1, "disagree": 0, "too_close_to_tell": 1}, "on_each_pair's_order": {"agree": 1, "disagree": 0}, "mean_difference": -0.8, "mean_absolute_difference_as_percent_of_the_mean_size": 3.0, "mean_absolute_difference_in_changes_between_members_as_percent_of_their_mean_size": 3.1}}}]}